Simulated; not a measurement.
{"film": "amorphous In–Ga–Zn oxide (In:Ga:Zn = 2:1:2)", "defect": "a doubly ionised oxygen vacancy", "series": "Oxygen vacancies in whole cells of amorphous In–Ga–Zn oxides, from film to film", "method": "Plane-wave PAW DFT in our DFT code, at the one k-point (¼, ¼, ¼) and at the film's own fixed lattice. r²SCAN found the structures, with the middle of a smooth cutoff at 330 eV in the searches and then at 540 eV. HSE06, DD-PBE0 and HISS are single points at those structures, at 510 eV. DD-PBE0 has 1/ε∞ = 0.265 of exact exchange, by the film's calculated ε∞, and HISS is a double range-separated hybrid. An even number of electrons was relaxed without spin, and then tested for a lower magnetic state in r²SCAN, but not in the hybrids. \"HSE06, relaxed\" has each structure converged again in HSE06. The search alone was at the k-point (½, ½, ½). A site is named by the metals about its O in the perfect film. A vacancy's site is the O's place that is left over when all O are matched to those by the least movement. The vacancy was relaxed at every O, and again with each near O halfway into it. Further starts came from a learned potential, which relaxed nine hard shakes at every O, and annealed the 16 lowest sites for 16 ps at up to 900 K. The neutral vacancy was relaxed at every O and about the lowest ionised forms, with metals drawn together, but had no anneal of its own, which may raise the level. A neutral form counts only if it keeps its electrons, though one that gives them to the conduction band may lie lower. A minimum or a hop wasn't kept if its atoms that move over 0.5 Å (16 or more, for a neutral form) form a chain across the cell, and so join their own images. A glass can relax for good when it's disturbed. So at low or limiting minima the defect was undone and the film relaxed, and any gain of over 0.05 eV was added back there, and at each minimum that is nearer to that film than to the first. That test can miss a gain, so a low site may still owe some of its depth to one. It can also find a gain that a form hadn't taken, which puts that form too high. A vacancy's O was put back in its own place and in other holes, 24 of them for the lowest sites. Hops between those minima were then tried in rounds, the likeliest to carry the flow first, by nudged elastic bands, and each saddle was converged and relaxed down both sides. It gets the lesser of their gains, and lies no lower than either. A converged elastic band also joins its own ends, at its top, and a low one that failed to was run longer, with twice the images. A band can step over a narrow saddle or a gain, or pass through a minimum or a hop that spans the cell, and so may join its ends too low. A minimum's chain across the cell was counted from the first film. But once the search had ended, up to two refused minima of charge +2 were tested further, if they lay over 0.05 eV under the lowest and had no chain as counted from a film that had relaxed for good. Each was kept if it stayed that low after more tests for a gain, and also after allowing for its change against plain vacancies in a cell four times as large. A gain that those tests found was also added back at any kept minimum that is nearer to its film than to every earlier one. The long-range barrier is the top of the lowest way that was found from a site to its own periodic image, over the cell's lowest site, without the zero-point energy. The diffusivity D is that of one defect in equilibrium on the whole periodic network, as the mean of three axes. The search aims at the lowest way in any direction, so D is often that of one channel, which repeats from cell to cell. Rates are from harmonic transition-state theory with quantum modes and no thermal expansion, times Skodje and Truhlar's tunnelling factor for a parabolic barrier. A prefactor is one saddle's rate divided by exp(−barrier/kT), so it includes the zero-point energy, which the barrier leaves out. Every method's rate has r²SCAN's prefactor, in which any other mode within 15 cm⁻¹ of zero counts as 15. The modes are the whole cell's, at the search's settings. A site's share of the time includes its vibrations' free energy, and a rate from the lowest site counts only for that site's share. Only the sites and saddles that matter most were converged at 540 eV, and have their own hybrids and modes. The rest keep the search's energies, moved as those moved on average, though a hybrid can reorder them by a few tenths of an eV. A linear fit of ours, of the hybrids' energies to interatomic distances, then picked any further minima of charge +2 that a hybrid might put under the lowest, and up to three of those were converged too. One was passed over if it lay in another relaxed film, or if its own or a neighbour's undoing showed a gain in r²SCAN, or by that fit one of over half its depth in a hybrid. No value is the fit's. It also picked saddles to converge, where their assumed heights made a hybrid's way across seem too low or too high. A step's free energy is never taken as lower than that of either end. Where unconverged minima more than halved D in that way, the weightiest were converged too. A missed hop would make D too low, and a missed deeper site too high. A real film also has rarer and deeper sites than one cell, and other defects that trap, so fewer defects should move more slowly there. A formation energy has the Fermi level at the same method's conduction edge, with the atoms at rest, counts O from ½O₂ and H from ½H₂, and has Kumagai and Oba's correction for a charge's images, as the mean over the cell's converged structures at that charge. The level is the Fermi level at which the lowest forms that were found at the two charges tie, wherever they lie in the cell. It's counted from that edge, so one in the gap is negative. D is the vacancy's, as the net flow of O that it carries, and not a tracer's. D at the edge is for the Fermi level at the conduction edge, if the ionised vacancy freely becomes the cell's lowest neutral one, which is assumed not to move. That one's hops would raise it, and a lower neutral form would lower it. It leaves out the charge +1, and the change in vibrations between those two. In, Ga and Zn count as bonded to O within 2.65, 2.35 and 2.5 Å, and to H within 2.45, 2.2 and 2.25. A bond to O is broken or made if it passes that by 0.15 Å on both sides.", "film's_making": "The film is modelled by 7 cubic, periodic and stoichiometric cells of 161 atoms, with no surface and no hydrogen of their own. A learned potential cooled each from a melt, at 10 K/ps from 1,900 to 700 K, at no pressure. 1 more of this film's cells was dropped for beginning to crystallise. r²SCAN relaxed the cells to zero pressure, though a cube keeps a shear stress of about 1 GPa, and aged them: it put a vacancy (neutral, and +2) or a proton at each O, or a hydride beside each metal atom, relaxed, undid that and relaxed again, and kept any form that was over 0.04 eV lower with no O–O or metal–metal bond. A wider search can still find lower ones. A sputtered or ALD film isn't made so, and its structure may differ.", "known_errors": "An ionised vacancy's change fills much of so small a cell, so one cell's figures are rough. In six cells of different compositions, r²SCAN's search went on with more starts at every O, about 65% more hops and a longer anneal at 1,000 K. That found a lower way across in three, by 0.10 to 0.32 eV, and moved the barrier by 0.13 eV (root mean square; 9%) and D at 300 °C by 0.9 of a decade. In 12 cells the lowest site and the two weightiest saddles were converged again in a cell eight times as large, in r²SCAN at the lower cutoff and with no new search. The heights of 19 saddles moved by 0.27 eV (root mean square; 19% of the mean barrier), and by up to 0.8, while 5 didn't converge. None of those cells was of lowered density. A minimum that is nearer to several relaxed films than to the first takes the greatest of their gains, which may be too much. At the search's own sites every method takes r²SCAN's gain, which the lowest has in about a third of the cells. Some of a site's depth in a hybrid may be a gain of the film's that r²SCAN lacks. The remaining tests were of single hops in such films. At the full cutoff and with opposite finite differences, 12 hops' r²SCAN prefactors moved by 0.08 of a decade (root mean square; 20%), but the harmonic approximation itself wasn't tested. At the same structures, 31 r²SCAN barriers differed in VASP by 0.05 eV (root mean square; 6%). Against the RPA at the same structures, 36 barriers of defects with H were on average 12% lower in r²SCAN, and 7 to 8% in HSE06 and DD-PBE0, while HISS's scattered by 12%. For 24 of bare vacancies, the root mean square difference was 5% in HSE06 and DD-PBE0, 10% in r²SCAN and 14% in HISS.", "lab_check": "We found no measured barrier or rate that is known to be this defect's, so these values are unchecked. Models of films' anneals and transistors' drift that were built on like calculations have missed their tests against measurements.", "cell": {"name": "cell 3", "atoms": "In28 Ga14 Zn28 O91", "side_Å": 12.62, "film's_density_g/cm³": 6.03, "defects_per_cm³": "5e+20"}, "search": "692 relaxations and 630 tried hops gave 464 minima and 277 saddles that were kept. Of those, 9 sites and 12 tops were converged at 540 eV and kept, which in r²SCAN at 300 °C have 94% of the defect's time and 75% of the resistance. The main ones are given.", "lowest_sites": [{"site": "O 97 (In2GaZn)", "film's_change": {"furthest_move": "In by 1.56 Å", "move_over_0.5_Å": "1 In, 5 O and 1 Ga", "bonds_broken": "2 In–O, 1 Ga–O and 3 Zn–O", "bonds_made": "7 In–O, 1 Ga–O and 2 Zn–O"}, "over_the_lowest_eV": {"r²SCAN": 0.0, "HSE06": 0.04, "DD-PBE0": 0.05, "HISS": 0.2, "HSE06, relaxed": 0.05}, "share_of_the_defect's_time_in_r²SCAN": {"100 °C": "4%", "400 °C": "3%"}}, {"site": "O 137 (In2Zn)", "film's_change": {"furthest_move": "In by 1.55 Å", "move_over_0.5_Å": "1 In, 7 O, 4 Zn and 1 Ga", "bonds_broken": "1 In–O, 1 Ga–O and 6 Zn–O", "bonds_made": "6 In–O, 1 Ga–O and 5 Zn–O"}, "over_the_lowest_eV": {"r²SCAN": 0.02, "HSE06": 0.15, "DD-PBE0": 0.17, "HISS": 0.41, "HSE06, relaxed": 0.15}, "share_of_the_defect's_time_in_r²SCAN": {"100 °C": "22%", "400 °C": "19%"}}, {"site": "O 118 (InGaZn3)", "film's_change": {"furthest_move": "O by 2.03 Å", "move_over_0.5_Å": "6 O and 3 Zn", "bonds_broken": "2 In–O and 6 Zn–O", "bonds_made": "3 In–O, 1 Ga–O and 4 Zn–O"}, "over_the_lowest_eV": {"r²SCAN": 0.02, "HSE06": 0.0, "DD-PBE0": 0.0, "HISS": 0.0, "HSE06, relaxed": 0.0}, "share_of_the_defect's_time_in_r²SCAN": {"100 °C": "0%", "400 °C": "0%"}}, {"site": "O 92 (In2Zn2)", "film's_change": {"furthest_move": "Zn by 1.19 Å", "move_over_0.5_Å": "2 Zn, 4 O and 1 In", "bonds_broken": "2 Zn–O", "bonds_made": "3 In–O and 3 Zn–O"}, "over_the_lowest_eV": {"r²SCAN": 0.05, "HSE06": 0.19, "DD-PBE0": 0.23, "HISS": 0.67, "HSE06, relaxed": 0.17}, "share_of_the_defect's_time_in_r²SCAN": {"100 °C": "34%", "400 °C": "27%"}, "notes": ["Converging it again in HSE06 moved an atom by 0.5 Å, to the same structure as another site, so the two count once in relaxed HSE06."]}], "lowest_way_across_in_r²SCAN": {"steps": 16, "sites": "O 86 (In2Zn), O 125 (In3Zn), O 137 (In2Zn), O 97 (In2GaZn), O 122 (GaZn3), O 92 (In2Zn2), O 88 (In2Zn), O 133 (In2Zn), O 86 (In2Zn)"}, "limiting_steps": [{"step": "O moves into the vacancy", "top": "a saddle", "sites": ["In2Zn", "Zn3"], "O_moves_Å": 2.34, "film's_change": {"furthest_move": "O by 2.34 Å", "move_over_0.5_Å": "5 O, 1 In and 3 Zn", "bonds_broken": "2 In–O and 5 Zn–O", "bonds_made": "1 In–O, 1 Ga–O and 3 Zn–O"}, "moving_O's_metals": "Zn at 1.82 Å (3 O), In at 2.08 Å (5 O), In at 2.60 Å (6 O)", "atoms_within_3.5_Å_of_the_moving_O_xyz": "O 0.00 0.00 0.00; Zn 1.37 0.48 1.10; In 0.64 -1.62 -1.14; In -1.66 0.75 -1.85; O -1.18 -1.22 -2.08; O -2.00 2.05 -0.25; Zn -0.54 2.72 0.79; O 0.95 2.15 2.01; O 2.61 -1.14 -1.59; O 0.70 -3.19 0.27; O 3.01 -0.22 1.69; Zn 0.88 -2.66 2.06", "imaginary_wavenumber_cm⁻¹": 61, "over_the_lowest_site_eV": {"r²SCAN": 1.31, "HSE06": 1.42, "DD-PBE0": 1.43, "HISS": 1.59, "HSE06, relaxed": 1.42}, "prefactor_from_r²SCAN's_lowest_site_THz": {"100 °C": 12.0, "200 °C": 14.0, "300 °C": 15.0, "400 °C": 15.0}, "share_of_the_network's_resistance_in_r²SCAN": {"100 °C": "21%", "400 °C": "9%"}}, {"step": "O moves into the vacancy", "top": "a saddle", "sites": ["In2Zn", "In2Zn"], "O_moves_Å": 2.33, "film's_change": {"furthest_move": "O by 2.33 Å", "move_over_0.5_Å": "7 O", "bonds_broken": "4 In–O and 2 Zn–O", "bonds_made": "3 In–O and 3 Zn–O"}, "moving_O's_metals": "Zn at 1.99 Å (4 O), In at 2.02 Å (5 O), Zn at 2.43 Å (4 O)", "atoms_within_3.5_Å_of_the_moving_O_xyz": "O 0.00 0.00 0.00; Zn 0.88 1.74 -0.42; In -0.83 -0.58 -1.75; Zn -0.89 1.50 1.70; O 1.13 1.76 1.60; O -0.71 -0.21 2.55; In 1.49 -0.28 2.23; In -2.20 -1.68 1.29; O 2.28 1.06 -1.73; O -2.16 1.11 -2.05; O 0.06 -2.55 -1.92; O -2.69 -1.42 -1.14; O 1.52 -2.41 1.70; Zn 3.11 -0.62 -1.14; O -0.04 3.18 -1.34", "imaginary_wavenumber_cm⁻¹": 88, "over_the_lowest_site_eV": {"r²SCAN": 1.33, "HSE06": 1.44, "DD-PBE0": 1.46, "HISS": 1.69, "HSE06, relaxed": 1.39}, "prefactor_from_r²SCAN's_lowest_site_THz": {"100 °C": 9.5, "200 °C": 10.0, "300 °C": 10.0, "400 °C": 10.0}, "share_of_the_network's_resistance_in_r²SCAN": {"100 °C": "17%", "400 °C": "18%"}}, {"step": "O moves into the vacancy", "top": "a saddle", "sites": ["Ga2Zn2", "In2Zn2"], "O_moves_Å": 3.04, "film's_change": {"furthest_move": "O by 3.04 Å", "move_over_0.5_Å": "5 O, 1 Ga, 2 Zn and 1 In", "bonds_broken": "4 In–O, 2 Ga–O and 6 Zn–O", "bonds_made": "4 In–O and 5 Zn–O"}, "moving_O's_metals": "Ga at 1.78 Å (4 O), Zn at 1.89 Å (4 O)", "atoms_within_3.5_Å_of_the_moving_O_xyz": "O 0.00 0.00 0.00; Ga 1.35 -1.15 -0.23; Zn -1.26 0.38 -1.36; In 0.12 1.81 2.00; O 1.76 1.97 0.71; O -2.06 -1.45 1.11; O 2.58 -0.01 -1.21; In 1.51 2.03 -1.33; Zn -1.30 -2.50 -0.62; O 0.09 -0.14 2.92; O -0.41 1.90 -2.26; O -1.58 2.48 0.55; O 0.71 -2.71 -1.06; O -1.26 -1.33 -2.42; O 2.44 -1.34 1.31; Ga -1.38 -1.21 2.80; O -3.20 0.63 -0.99", "imaginary_wavenumber_cm⁻¹": 58, "over_the_lowest_site_eV": {"r²SCAN": 1.37, "HSE06": 1.51, "DD-PBE0": 1.55, "HISS": 1.87, "HSE06, relaxed": 1.52}, "prefactor_from_r²SCAN's_lowest_site_THz": {"100 °C": 30.0, "200 °C": 28.0, "300 °C": 26.0, "400 °C": 25.0}, "share_of_the_network's_resistance_in_r²SCAN": {"100 °C": "16%", "400 °C": "12%"}}, {"step": "the film rearranges about the defect", "top": "a saddle", "sites": ["In2Zn"], "O_moves_Å": 1.98, "film's_change": {"furthest_move": "O by 1.98 Å", "move_over_0.5_Å": "3 O", "bonds_broken": "1 In–O and 2 Zn–O", "bonds_made": "2 In–O and 1 Zn–O"}, "moving_O's_metals": "In at 2.10 Å (6 O), In at 2.20 Å (6 O), In at 2.22 Å (7 O)", "atoms_within_3.5_Å_of_the_moving_O_xyz": "O 0.00 0.00 0.00; In -1.15 0.50 -1.69; In 0.86 0.55 1.95; In 0.30 -2.18 -0.26; Zn 2.25 0.37 -1.26; O 0.98 -1.64 1.86; O 0.90 1.73 -1.85; O -0.64 -1.61 -2.13; O 2.60 -1.46 -0.50; O 0.40 2.72 1.29; O -1.10 0.89 2.73; O -1.68 -2.54 0.71; Zn 0.32 3.08 -0.59; O -3.10 -0.27 -1.09; In -3.07 -0.84 1.01", "imaginary_wavenumber_cm⁻¹": 72, "over_the_lowest_site_eV": {"r²SCAN": 1.27, "HSE06": 1.35, "DD-PBE0": 1.36, "HISS": 1.55, "HSE06, relaxed": 1.36}, "prefactor_from_r²SCAN's_lowest_site_THz": {"100 °C": 0.31, "200 °C": 0.34, "300 °C": 0.36, "400 °C": 0.37}, "share_of_the_network's_resistance_in_r²SCAN": {"100 °C": "2%", "400 °C": "1%"}, "sets_the_barrier_in": ["r²SCAN", "HSE06", "DD-PBE0", "HISS", "HSE06, relaxed"]}], "long-range_barrier_eV": {"r²SCAN": 1.26, "HSE06": 1.35, "DD-PBE0": 1.36, "HISS": 1.55, "HSE06, relaxed": 1.35}, "its_range_across_methods": {"eV": 0.28, "percent_of_their_mean": 21}, "that_barrier_plus_the_lowest_site's_formation_energy_eV": {"r²SCAN": 3.07, "HSE06": 3.27, "DD-PBE0": 4.01, "HISS": 4.28, "HSE06, relaxed": 3.33}, "plainly_relaxed_vacancies_over_the_lowest_site_in_r²SCAN_eV": {"least": 0.08, "median": 1.33}, "level_(+2/0)_between_the_lowest_forms,_from_the_conduction_edge_eV": {"r²SCAN": 0.38, "HSE06": 0.21, "DD-PBE0": -0.14, "HISS": 0.03, "HSE06, relaxed": 0.18}, "diffusivity": {"100 °C": {"log10_of_D_in_cm²/s": {"r²SCAN": -19.9, "HSE06": -20.0, "DD-PBE0": -20.2, "HISS": -22.5, "HSE06, relaxed": -19.7}, "range_in_decades": 2.9, "log10_of_D_at_the_edge": {"r²SCAN": -19.9, "HSE06": -20.0, "DD-PBE0": -23.4, "HISS": -22.6, "HSE06, relaxed": -19.7}}, "200 °C": {"log10_of_D_in_cm²/s": {"r²SCAN": -16.2, "HSE06": -16.1, "DD-PBE0": -16.3, "HISS": -18.0, "HSE06, relaxed": -15.9}, "range_in_decades": 2.1, "log10_of_D_at_the_edge": {"r²SCAN": -16.2, "HSE06": -16.1, "DD-PBE0": -18.5, "HISS": -18.1, "HSE06, relaxed": -15.9}}, "300 °C": {"log10_of_D_in_cm²/s": {"r²SCAN": -13.7, "HSE06": -13.6, "DD-PBE0": -13.7, "HISS": -15.0, "HSE06, relaxed": -13.4}, "range_in_decades": 1.6, "log10_of_D_at_the_edge": {"r²SCAN": -13.7, "HSE06": -13.6, "HSE06, relaxed": -13.4}}, "400 °C": {"log10_of_D_in_cm²/s": {"r²SCAN": -12.1, "HSE06": -11.9, "DD-PBE0": -12.0, "HISS": -12.9, "HSE06, relaxed": -11.8}, "range_in_decades": 1.1, "log10_of_D_at_the_edge": {"r²SCAN": -12.1, "HSE06": -11.9, "DD-PBE0": -13.0, "HISS": -13.0, "HSE06, relaxed": -11.8}}}, "Arrhenius_fit_of_D": {"activation_energy_eV": {"r²SCAN": 1.31, "HSE06": 1.34, "DD-PBE0": 1.37, "HISS": 1.6, "HSE06, relaxed": 1.31}, "log10_of_D0_in_cm²/s": {"r²SCAN": -2.2, "HSE06": -1.9, "DD-PBE0": -1.7, "HISS": -0.9, "HSE06, relaxed": -1.9}}, "notes": ["The defect was undone at 50 minima of charge +2, and the film gained under 0.05 eV at each."], "run_times": ["rough r²SCAN relaxations of a search, in our DFT code, 202 runs (161 atoms): 63 to 1,664 s each on 4 vCPUs (AMD EPYC, Intel Xeon).", "rough r²SCAN searches for saddles, from guesses or nudged elastic bands, with their descents, in our DFT code, 280 runs (160 atoms): 85 to 4,516 s each on 4 vCPUs (AMD EPYC, Intel Xeon).", "rough r²SCAN nudged elastic bands with twice the images, and their saddles and descents, in our DFT code, 6 runs (160 atoms): 516 to 2,238 s each on 8 vCPUs (AMD EPYC, Intel Xeon).", "r²SCAN relaxation and single point, in our DFT code, 9 runs (160 atoms): 171 to 582 s each on 8 vCPUs (AMD EPYC, Intel Xeon).", "single points in HSE06, DD-PBE0, HISS, with the search for lower states, in our DFT code, 16 runs (160 atoms): 40 to 63 s each on one H100.", "HSE06 relaxation and single point, in our DFT code, 6 runs (160 atoms): 434 to 2,002 s each on 16 vCPUs (AMD EPYC, Intel Xeon).", "the whole cell's rough r²SCAN force constants, by finite differences, in our DFT code, 21 runs (160 atoms): 122 to 166 s each on one H100.", "single points in HSE06, DD-PBE0, HISS, with the search for lower states, in our DFT code, 5 runs (160 atoms): 1,139 to 1,663 s each on 16 vCPUs (Intel Xeon).", "HSE06 relaxation and single point, in our DFT code, 3 runs (160 atoms): 22 to 32 s each on one H100.", "r²SCAN saddle search and single point, in our DFT code, 12 runs (160 atoms): 206 to 1,059 s each on 8 vCPUs (AMD EPYC, Intel Xeon).", "HSE06 saddle search and single point, in our DFT code, 2 runs (160 atoms): 1,374 to 1,857 s each on 16 vCPUs (Intel Xeon).", "HSE06 saddle search and single point, in our DFT code, 10 runs (160 atoms): 27 to 78 s each on one H100.", "the molecule O₂ in each method, in our DFT code (2 atoms): 48 s on one H200."]}